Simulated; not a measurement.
{"series": "Adsorption of the methylaluminium chlorides on fluorinated wurtzite ZnO(0001), with 5.6 bridging F per nm²", "what_changes": "the number of Cl", "about": "These values are gathered from the members' own records, and the series may have further members that aren't given here. A pair of members is compared in the methods that have both. The methods disagree on it if two put it in opposite orders, each by more than any stated margin, and it's otherwise too close to tell if one is within that margin. Signs are counted likewise. A percentage is null where the mean size is within the margin. Agreement between methods doesn't show that they're right.", "quantities": [{"quantity": "adsorption energy, in eV", "methods_and_checks": ["Plane-wave PAW DFT, with one adsorbate in a periodic slab's cell. A learned potential proposed the poses, r²SCAN+rVV10 relaxed the best, and the other functionals took its lowest structure, which they relaxed again on metals and left as it was elsewhere, so another form may be lower in them. Each value is for the lowest structure found in which the adsorbate stays whole, counted from the clean slab and the free adsorbate, and is negative for binding. A member that reacted in every start, or in effect in its lowest structure, is missing. Reactions weren't searched for and no barrier was calculated, so a member with no remark on a lower product may be only metastable too. Members can also differ in their cell, as each one's coverage shows, and unlike surfaces in their slab's thickness and in how fully they're ended."], "members": [{"member": "AlMe3", "note": "0.9 per nm²; Al bonded to the surface's F at 1.76 Å, with 2 Zn–F bonds of the slab opened; counted from the monomer, though its vapour can be largely dimers; the search also met a lower product of a reaction, at -3.16 eV in r²SCAN+rVV10; its class is unchecked against measurements", "r²SCAN+rVV10": -2.03, "rev-vdW-DF2": -1.6, "RPBE-D3": -1.8, "HSE06-D3": -1.95, "ωB97M-V": -1.89}, {"member": "AlMe2Cl", "note": "0.9 per nm²; Al bonded to the surface's F at 1.75 Å, with 4 Zn–F bonds of the slab opened; counted from the monomer, though its vapour can be largely dimers; the search also met a lower product of a reaction, at -3.56 eV in r²SCAN+rVV10; its class is unchecked against measurements", "r²SCAN+rVV10": -2.56, "rev-vdW-DF2": -2.19, "RPBE-D3": -2.21, "HSE06-D3": -2.59, "ωB97M-V": -2.49}, {"member": "AlCl3", "note": "0.9 per nm²; Al bonded to the surface's F at 1.73 Å, with 1 Al–Cl bond much stretched, with 4 Zn–F bonds of the slab opened; counted from the monomer, though its vapour can be largely dimers; the search also met a lower product of a reaction, at -4.18 eV in r²SCAN+rVV10; its class is unchecked against measurements; its own record has a doubt", "r²SCAN+rVV10": -3.68, "rev-vdW-DF2": -3.25, "RPBE-D3": -3.21, "HSE06-D3": -3.8, "ωB97M-V": -3.62}], "agreement": {"margin": 0.05, "all methods": {"on_each_member's_sign": {"agree": 3, "disagree": 0}, "on_each_pair's_order": {"agree": 3, "disagree": 0}}, "rev-vdW-DF2 against r²SCAN+rVV10": {"on_each_member's_sign": {"agree": 3, "disagree": 0}, "on_each_pair's_order": {"agree": 3, "disagree": 0}, "mean_difference": 0.41, "mean_absolute_difference_as_percent_of_the_mean_size": 14.9, "mean_absolute_difference_in_changes_between_members_as_percent_of_their_mean_size": 3.6}, "RPBE-D3 against r²SCAN+rVV10": {"on_each_member's_sign": {"agree": 3, "disagree": 0}, "on_each_pair's_order": {"agree": 3, "disagree": 0}, "mean_difference": 0.35, "mean_absolute_difference_as_percent_of_the_mean_size": 12.7, "mean_absolute_difference_in_changes_between_members_as_percent_of_their_mean_size": 14.5}, "HSE06-D3 against r²SCAN+rVV10": {"on_each_member's_sign": {"agree": 3, "disagree": 0}, "on_each_pair's_order": {"agree": 3, "disagree": 0}, "mean_difference": -0.0233, "mean_absolute_difference_as_percent_of_the_mean_size": 2.8, "mean_absolute_difference_in_changes_between_members_as_percent_of_their_mean_size": 12.1}, "ωB97M-V against r²SCAN+rVV10": {"on_each_member's_sign": {"agree": 3, "disagree": 0}, "on_each_pair's_order": {"agree": 3, "disagree": 0}, "mean_difference": 0.09, "mean_absolute_difference_as_percent_of_the_mean_size": 3.3, "mean_absolute_difference_in_changes_between_members_as_percent_of_their_mean_size": 4.8}}}]}